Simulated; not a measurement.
{"material": "P4₂/mnm MgF₂(100) on Fd-3m Ge(100)", "family": "junctions of semiconductors and insulators", "design": {"substrate": "Ge", "film": "MgF2", "fit": 1}, "method": "One abrupt interface between two stoichiometric slabs in vacuum, at 0 K, with the film strained to the substrate. Indices are on the axes of each space group's standard setting. Each crystal was relaxed beforehand in r²SCAN+rVV10 in VASP. The learned potential PET-MAD ranked its faces and endings, and with D3 chose the arrangement, and but for magnetic metals and some other magnets set the film's thinning and inner displacements and each slab's far face, which DFT holds as they are. r²SCAN+rVV10 in our DFT code (PAW, 480 eV, dipole correction) relaxed up to 6 Å on each side of the interface, and the same atoms of each slab alone, for up to three pairs of endings. The values are those of the pair with the highest work of separation less the cost of its two cuts, which is the potential's less what the bare slabs gain in DFT. Band edges are those of the unstrained bulk crystals in HSE06, plus any spin–orbit shift from r²SCAN in VASP, lined up by the atoms' potentials in each slab's middle, and followed to the interface along any field there.", "check_against_measurements": {"summary": "The valence offsets were compared with published measurements on 103 pairs, whatever face was measured, and the conduction offsets on 40, many of them derived from measured gaps. They were 0.91 and 0.93 eV off (root mean square). Half of the valence offsets were within 0.38 eV, but 19 missed by over 1 eV, and the worst by 3.9 eV. Sorted afterwards, those with a face that is said to be made neutral by a partly filled plane, or with a warning of a field, did no better than predicting no change, and those with a gap of over 6 eV were about 1.2 eV off. The work and the dipole are unchecked. About a fifth of the library was added after this comparison: most of its magnets, ordered alloys and semimetals, every crystal of over 24 atoms, and those with Pr, Nd or a noble gas.", "properties": {"valence offset": {"bar": "missed, with a mean error in a change of 0.92 eV, against a bar of 0.35 and 1.76 for predicting no change", "least_change_taken_as_resolved": "0.95 eV"}, "conduction offset": {"bar": "missed, with a mean error in a change of 0.70 eV, against a bar of 0.35 and 1.42 for predicting no change", "least_change_taken_as_resolved": "0.95 eV"}}}, "known_limit": "Our DFT code often warns that a k-mesh, which is shifted off Γ, lacks the crystal's symmetry. For 107 bulk crystals with that warning, the HSE06 gaps were within 0.1 eV of VASP's. Its effect on the slabs is untested.", "warnings": ["Nothing tests how far the two crystals would react in time, or whether this interface could be grown. Other faces, endings or oxygen contents can give very different values."], "caution": "Some of these results are doubtful; see the notes after them.", "substrate": {"formula": "Ge", "space_group": "Fd-3m", "lattice_lengths_A": [5.658, 5.658, 5.658], "face": "(100)", "cells_in_the_ending": 1, "outer_planes_before_relaxing": "Ge, Ge at 1.4 Å, Ge at 2.8 Å", "hse06_gap_eV": 0.67, "r2scan_rvv10_gap_without_spin_orbit_coupling_eV": 0.44, "spin_orbit_coupling_included": true, "bare_ionisation_energy_eV": 4.46, "bare_electron_affinity_eV": 3.79}, "film": {"formula": "MgF2", "space_group": "P4_2/mnm", "lattice_lengths_A": [4.586, 4.586, 3.027], "face": "(100)", "cells_in_the_ending": 1, "outer_planes_before_relaxing": "F, Mg at 0.9 Å, F at 1.8 Å, F at 2.3 Å", "on_the_relaxed_bare_face": "each element's outermost atom lies at a depth of 0.0 Å for F and 1.0 Å for Mg", "note": "The lattice lengths are the unstrained crystal's, and the bare levels the strained film's.", "hse06_gap_eV": 9.63, "r2scan_rvv10_gap_without_spin_orbit_coupling_eV": 8.14, "spin_orbit_coupling_included": false, "bare_ionisation_energy_eV": 11.6, "bare_electron_affinity_eV": 1.97}, "fit": "6 cells of MgF₂(100) on 5 of Ge(100), with [001] along [01-3], in 80.0 Å² and 234 atoms; the film is strained by −1.5% and −2.5% in the plane and +2.3% along its normal", "values": {"valence_offset_eV": -6.69, "conduction_offset_eV": 2.27, "work_of_separation_J_per_m2": 0.39, "shortest_distance_across_A": 2.12, "interface_dipole_eV": 0.45, "alignment": "straddling (type I), with the lower conduction edge in Ge and the higher valence edge in Ge"}, "standard_errors": {}, "definitions": {"valence_offset_eV": "The film's valence edge less the substrate's.", "conduction_offset_eV": "The film's conduction edge less the substrate's.", "work_of_separation_J_per_m2": "The energy to part the interface into two relaxed slabs, with the film still strained.", "shortest_distance_across_A": "The shortest distance between an atom of the substrate and one of the film.", "interface_dipole_eV": "How far joining raises the film's levels against the substrate's, from where a common vacuum level puts them."}, "search": ["the learned potential PET-MAD, with D3's dispersion, relaxed 32 placings, and has a work of separation of 0.42 J/m² for this one", "Ge ends, before relaxing and in one cell of its face, in Ge, Ge at 1.4 Å, Ge at 2.8 Å", "MgF₂ ends, before relaxing and in one cell of its face, in F, Mg at 0.9 Å, F at 1.8 Å, F at 2.3 Å", "the far face of Ge, away from the interface, is capped with hydrogen, which the count of atoms includes"], "other_endings": [], "bonding": "shortest distance across 2.12 Å (F–Ge, the film's atom first); contacts within 1.17 times their covalent radii and 0.7 Å of both atoms' shortest: Mg–Ge 1.2 per nm² at 2.74 Å", "structure": {"cell_A": [[4.001, 8.002, 0.0], [-8.002, 4.001, 0.0], [0.0, 0.0, 56.0]], "symbols": "Ge Ge Ge Ge Ge Ge Ge Ge Ge Ge Ge Ge Ge Ge Ge Ge H H Ge Ge Ge Ge Ge Ge Ge Ge Ge Ge Ge Ge Ge Ge Ge Ge H H Ge Ge Ge Ge Ge Ge Ge Ge Ge Ge Ge Ge Ge Ge Ge Ge H H Ge Ge Ge Ge Ge Ge Ge Ge Ge Ge Ge Ge Ge Ge Ge Ge H H Ge Ge Ge Ge Ge Ge Ge Ge Ge Ge Ge Ge Ge Ge Ge Ge H H F Mg F F Mg F F Mg F F Mg F F Mg F F Mg F F Mg F F Mg F F Mg F F Mg F F Mg F F Mg F F Mg F F Mg F F Mg F F Mg F F Mg F F Mg F F Mg F F Mg F F Mg F F Mg F F Mg F F Mg F F Mg F F Mg F F Mg F F Mg F F Mg F F Mg F F Mg F F Mg F F Mg F F Mg F F Mg F F Mg F F Mg F F Mg F F Mg F F Mg F F Mg F F Mg F F Mg F F Mg F F Mg F F Mg F F Mg F F Mg F", "substrate_atoms": 90, "positions_from_the_learned_potential_A": [[-4.0, 6.01, 7.75], [-4.0, 4.01, 9.13], [-2.0, 4.01, 10.54], [-2.0, 6.01, 11.96], [-4.0, 6.0, 13.37], [-4.0, 8.0, 14.79], [-2.0, 8.0, 16.2], [-2.0, 6.0, 17.62], [-4.0, 6.0, 19.03], [-4.0, 4.0, 20.45], [-2.0, 4.0, 21.86], [-2.0, 6.0, 23.27], [-4.0, 5.9, 24.72], [-4.0, 3.93, 26.23], [-1.97, 4.1, 27.69], [-1.51, 6.06, 29.21], [-2.81, 6.02, 6.8], [-5.19, 6.01, 6.81], [-4.0, 10.01, 7.75], [-4.0, 8.01, 9.13], [-2.0, 8.01, 10.54], [-2.0, 10.01, 11.96], [-4.0, 10.0, 13.37], [-4.0, 12.0, 14.79], [-6.0, 4.0, 16.2], [-2.0, 10.0, 17.62], [-4.0, 10.0, 19.03], [-4.0, 8.0, 20.45], [-2.0, 8.0, 21.86], [-2.0, 10.0, 23.27], [-4.0, 9.91, 24.66], [-3.99, 7.89, 26.13], [-2.12, 8.0, 27.73], [-2.72, 10.11, 28.99], [-2.81, 10.02, 6.8], [2.81, 6.01, 6.81], [0.01, 2.01, 7.75], [0.0, 0.01, 9.13], [-6.0, 4.01, 10.54], [-6.0, 6.01, 11.96], [-0.0, 2.0, 13.37], [-0.0, 4.0, 14.79], [-6.0, 8.0, 16.2], [-6.0, 6.0, 17.62], [0.0, 2.0, 19.03], [0.0, 0.0, 20.45], [-6.0, 4.0, 21.86], [-6.0, 6.0, 23.27], [-0.0, 2.08, 24.65], [-7.97, 4.0, 25.89], [-6.13, 3.99, 27.48], [-6.4, 5.88, 29.05], [-6.81, 6.02, 6.8], [-1.19, 2.01, 6.81], [0.01, 6.01, 7.75], [0.0, 4.01, 9.13], [-6.0, 8.01, 10.54], [2.0, 6.01, 11.96], [-0.0, 6.0, 13.37], [-0.0, 8.0, 14.79], [2.0, 8.0, 16.2], [2.0, 6.0, 17.62], [0.0, 6.0, 19.03], [-0.0, 4.0, 20.45], [-6.0, 8.0, 21.86], [2.0, 6.0, 23.27], [-0.0, 6.07, 24.72], [-0.02, 4.08, 26.13], [-6.01, 7.86, 27.57], [2.84, 5.99, 28.47], [1.19, 6.02, 6.8], [-1.19, 6.01, 6.81], [-4.0, 2.01, 7.75], [0.0, 8.01, 9.13], [2.0, 8.01, 10.54], [-2.0, 2.0, 11.96], [-0.0, 10.0, 13.37], [-4.0, 4.0, 14.79], [-2.0, 4.0, 16.2], [-2.0, 2.0, 17.62], [-4.0, 2.0, 19.03], [-0.0, 8.0, 20.45], [2.0, 8.0, 21.86], [-2.0, 2.0, 23.27], [0.0, 9.99, 24.73], [-0.1, 8.04, 26.23], [2.08, 8.02, 27.38], [-0.9, 1.97, 28.51], [-2.81, 2.02, 6.8], [-1.19, 10.01, 6.81], [-0.8, 6.28, 49.2], [-0.7, 7.9, 48.22], [-2.34, 7.05, 47.4], [0.37, 7.36, 46.69], [0.58, 5.59, 45.84], [-1.9, 8.5, 44.97], [-0.57, 6.16, 44.36], [-0.75, 7.92, 43.48], [-2.23, 6.99, 42.58], [0.44, 7.33, 42.03], [0.59, 5.59, 41.13], [-1.93, 8.51, 40.23], [-0.6, 6.18, 39.69], [-0.75, 7.92, 38.78], [-2.23, 6.99, 37.88], [0.44, 7.33, 37.34], [0.59, 5.59, 36.44], [-1.91, 8.51, 35.57], [-0.56, 6.16, 34.97], [-0.76, 7.93, 34.13], [-2.31, 7.01, 33.34], [0.36, 7.34, 32.6], [0.53, 5.59, 31.65], [-1.69, 8.32, 31.09], [-4.8, 8.28, 49.2], [-4.7, 9.9, 48.22], [1.66, 5.05, 47.4], [-3.63, 9.36, 46.69], [-3.42, 7.59, 45.84], [2.1, 6.5, 44.97], [-4.57, 8.16, 44.36], [-4.75, 9.92, 43.48], [1.77, 4.99, 42.58], [-3.56, 9.33, 42.03], [-3.41, 7.59, 41.13], [2.07, 6.51, 40.23], [-4.6, 8.18, 39.69], [-4.75, 9.92, 38.78], [1.77, 4.99, 37.88], [-3.56, 9.33, 37.34], [-3.41, 7.59, 36.44], [2.09, 6.5, 35.49], [-4.56, 8.16, 34.89], [-4.74, 9.92, 34.02], [1.74, 5.01, 33.1], [-3.63, 9.39, 32.44], [-3.28, 7.57, 31.81], [1.82, 6.66, 30.65], [0.54, 8.94, 49.2], [-3.37, 2.56, 48.22], [-1.01, 9.72, 47.4], [-2.29, 2.03, 46.69], [1.92, 8.25, 45.84], [-4.57, 3.16, 44.97], [0.76, 8.83, 44.36], [-3.41, 2.58, 43.48], [-0.9, 9.66, 42.58], [-2.23, 2.0, 42.03], [1.92, 8.25, 41.13], [-4.6, 3.18, 40.23], [0.73, 8.84, 39.69], [-3.41, 2.58, 38.78], [-0.9, 9.66, 37.88], [-2.23, 2.0, 37.34], [1.92, 8.25, 36.44], [-4.59, 3.18, 35.56], [0.76, 8.84, 34.97], [-3.46, 2.62, 34.12], [-0.95, 9.7, 33.27], [-2.28, 2.0, 32.69], [1.84, 8.25, 31.78], [-4.38, 3.18, 30.88], [-3.47, 10.95, 49.2], [-7.37, 4.56, 48.22], [2.99, 7.72, 47.4], [-6.3, 4.03, 46.69], [-2.09, 10.26, 45.84], [-0.57, 1.16, 44.97], [-3.24, 10.83, 44.36], [-7.42, 4.58, 43.48], [3.1, 7.66, 42.58], [-6.23, 4.0, 42.03], [-2.08, 10.25, 41.13], [-0.6, 1.18, 40.23], [-3.27, 10.84, 39.69], [-7.42, 4.58, 38.78], [3.1, 7.66, 37.88], [-6.23, 4.0, 37.34], [-2.08, 10.25, 36.44], [-0.57, 1.16, 35.5], [-3.23, 10.82, 34.91], [-7.37, 4.56, 34.04], [3.11, 7.69, 33.1], [-6.29, 4.02, 32.43], [-1.9, 10.19, 31.61], [-1.36, 1.56, 30.53], [-2.13, 3.61, 49.2], [-2.04, 5.23, 48.22], [-3.67, 4.38, 47.4], [-0.96, 4.69, 46.69], [-0.75, 2.92, 45.84], [-3.23, 5.83, 44.97], [-1.91, 3.5, 44.36], [-2.08, 5.25, 43.48], [-3.56, 4.33, 42.58], [-0.9, 4.66, 42.03], [-0.75, 2.92, 41.13], [-3.26, 5.84, 40.23], [-1.93, 3.51, 39.69], [-2.08, 5.25, 38.78], [-3.56, 4.33, 37.88], [-0.9, 4.66, 37.34], [-0.75, 2.92, 36.44], [-3.25, 5.83, 35.58], [-1.91, 3.49, 34.96], [-2.1, 5.26, 34.16], [-3.61, 4.39, 33.2], [-1.03, 4.75, 32.59], [-0.82, 2.97, 31.83], [-3.29, 6.01, 30.61], [-6.13, 5.61, 49.2], [-6.04, 7.23, 48.22], [0.33, 2.38, 47.4], [-4.96, 6.69, 46.69], [-4.75, 4.92, 45.84], [0.77, 3.83, 44.97], [-5.91, 5.5, 44.36], [-6.08, 7.25, 43.48], [0.44, 2.33, 42.58], [-4.9, 6.66, 42.03], [-4.75, 4.92, 41.13], [0.74, 3.84, 40.23], [-5.94, 5.51, 39.69], [-6.08, 7.25, 38.78], [0.44, 2.33, 37.88], [-4.9, 6.66, 37.34], [-4.75, 4.92, 36.44], [0.75, 3.84, 35.5], [-5.88, 5.5, 34.9], [-6.07, 7.26, 34.03], [0.42, 2.32, 33.14], [-4.93, 6.71, 32.46], [-4.69, 4.91, 31.61], [0.41, 3.92, 30.75]], "relaxed_positions_A": [[-4.0, 6.01, 7.75], [-4.0, 4.01, 9.13], [-2.0, 4.01, 10.54], [-2.0, 6.01, 11.96], [-4.0, 6.0, 13.37], [-4.0, 8.0, 14.79], [-2.0, 8.0, 16.2], [-2.0, 6.0, 17.62], [-4.0, 6.0, 19.03], [-4.0, 4.0, 20.45], [-2.0, 4.0, 21.86], [-2.0, 6.0, 23.27], [-4.0, 5.91, 24.71], [-3.98, 3.94, 26.22], [-1.94, 4.08, 27.69], [-1.42, 6.07, 29.14], [-2.81, 6.02, 6.8], [-5.19, 6.01, 6.81], [-4.0, 10.01, 7.75], [-4.0, 8.01, 9.13], [-2.0, 8.01, 10.54], [-2.0, 10.01, 11.96], [-4.0, 10.0, 13.37], [-4.0, 12.0, 14.79], [-6.0, 4.0, 16.2], [-2.0, 10.0, 17.62], [-4.0, 10.0, 19.03], [-4.0, 8.0, 20.45], [-2.0, 8.0, 21.86], [-2.0, 10.0, 23.27], [-4.0, 9.91, 24.66], [-3.97, 7.9, 26.11], [-2.09, 8.01, 27.69], [-2.69, 10.09, 28.94], [-2.81, 10.02, 6.8], [2.81, 6.01, 6.81], [0.01, 2.01, 7.75], [0.0, 0.01, 9.13], [-6.0, 4.01, 10.54], [-6.0, 6.01, 11.96], [0.0, 2.0, 13.37], [0.0, 4.0, 14.79], [-6.0, 8.0, 16.2], [-6.0, 6.0, 17.62], [0.0, 2.0, 19.03], [0.0, 0.0, 20.45], [-6.0, 4.0, 21.86], [-6.0, 6.0, 23.27], [-0.0, 2.07, 24.66], [-7.95, 3.99, 25.89], [-6.1, 3.98, 27.46], [-6.37, 5.85, 29.05], [-6.81, 6.02, 6.8], [-1.19, 2.01, 6.81], [0.01, 6.01, 7.75], [0.0, 4.01, 9.13], [-6.0, 8.01, 10.54], [2.0, 6.01, 11.96], [0.0, 6.0, 13.37], [0.0, 8.0, 14.79], [2.0, 8.0, 16.2], [2.0, 6.0, 17.62], [0.0, 6.0, 19.03], [0.0, 4.0, 20.45], [-6.0, 8.0, 21.86], [2.0, 6.0, 23.27], [-0.0, 6.07, 24.71], [0.02, 4.08, 26.13], [-6.0, 7.83, 27.57], [2.91, 5.96, 28.39], [1.19, 6.02, 6.8], [-1.19, 6.01, 6.81], [-4.0, 2.01, 7.75], [0.0, 8.01, 9.13], [2.0, 8.01, 10.54], [-2.0, 2.0, 11.96], [0.0, 10.0, 13.37], [-4.0, 4.0, 14.79], [-2.0, 4.0, 16.2], [-2.0, 2.0, 17.62], [-4.0, 2.0, 19.03], [0.0, 8.0, 20.45], [2.0, 8.0, 21.86], [-2.0, 2.0, 23.27], [0.01, 10.0, 24.72], [-0.07, 8.04, 26.2], [2.09, 8.01, 27.42], [-0.85, 1.96, 28.48], [-2.81, 2.02, 6.8], [-1.19, 10.01, 6.81], [-0.8, 6.33, 49.14], [-0.71, 7.95, 48.16], [-2.35, 7.1, 47.34], [0.37, 7.41, 46.63], [0.58, 5.64, 45.78], [-1.91, 8.54, 44.91], [-0.58, 6.21, 44.3], [-0.75, 7.97, 43.42], [-2.23, 7.04, 42.52], [0.43, 7.38, 41.97], [0.58, 5.63, 41.07], [-1.94, 8.56, 40.17], [-0.61, 6.22, 39.63], [-0.75, 7.97, 38.73], [-2.23, 7.04, 37.82], [0.43, 7.38, 37.28], [0.58, 5.63, 36.38], [-1.91, 8.55, 35.53], [-0.58, 6.21, 34.93], [-0.76, 7.98, 34.05], [-2.33, 7.06, 33.3], [0.37, 7.37, 32.57], [0.51, 5.65, 31.55], [-1.64, 8.35, 31.1], [-4.8, 8.33, 49.14], [-4.71, 9.95, 48.16], [1.65, 5.1, 47.34], [-3.63, 9.41, 46.63], [-3.42, 7.64, 45.78], [2.1, 6.54, 44.91], [-4.58, 8.21, 44.3], [-4.75, 9.97, 43.42], [1.77, 5.04, 42.52], [-3.57, 9.38, 41.97], [-3.42, 7.64, 41.07], [2.07, 6.56, 40.17], [-4.61, 8.22, 39.63], [-4.75, 9.97, 38.73], [1.77, 5.04, 37.82], [-3.57, 9.38, 37.28], [-3.42, 7.64, 36.38], [2.09, 6.55, 35.45], [-4.57, 8.21, 34.85], [-4.75, 9.96, 33.94], [1.72, 5.06, 33.06], [-3.62, 9.42, 32.4], [-3.27, 7.62, 31.73], [1.87, 6.69, 30.64], [0.53, 8.99, 49.14], [-3.38, 2.61, 48.16], [-1.01, 9.76, 47.34], [-2.3, 2.07, 46.63], [1.91, 8.3, 45.78], [-4.57, 3.21, 44.91], [0.76, 8.88, 44.3], [-3.42, 2.63, 43.42], [-0.9, 9.71, 42.52], [-2.23, 2.04, 41.97], [1.92, 8.3, 41.07], [-4.6, 3.22, 40.17], [0.73, 8.89, 39.63], [-3.42, 2.63, 38.73], [-0.9, 9.71, 37.82], [-2.23, 2.04, 37.28], [1.92, 8.3, 36.38], [-4.59, 3.23, 35.52], [0.74, 8.9, 34.93], [-3.47, 2.67, 34.05], [-0.97, 9.76, 33.24], [-2.28, 2.04, 32.65], [1.84, 8.29, 31.71], [-4.36, 3.21, 30.87], [-3.47, 10.99, 49.14], [-7.38, 4.61, 48.16], [2.99, 7.76, 47.34], [-6.3, 4.07, 46.63], [-2.09, 10.3, 45.78], [-0.57, 1.21, 44.91], [-3.24, 10.88, 44.3], [-7.42, 4.63, 43.42], [3.1, 7.71, 42.52], [-6.23, 4.04, 41.97], [-2.09, 10.3, 41.07], [-0.6, 1.22, 40.17], [-3.27, 10.89, 39.63], [-7.42, 4.63, 38.73], [3.1, 7.71, 37.82], [-6.23, 4.04, 37.28], [-2.09, 10.3, 36.38], [-0.56, 1.21, 35.46], [-3.24, 10.86, 34.87], [-7.37, 4.6, 33.97], [3.1, 7.74, 33.06], [-6.28, 4.06, 32.39], [-1.89, 10.23, 31.56], [-1.32, 1.57, 30.51], [-2.14, 3.66, 49.14], [-2.04, 5.28, 48.16], [-3.68, 4.43, 47.34], [-0.97, 4.74, 46.63], [-0.76, 2.97, 45.78], [-3.24, 5.88, 44.91], [-1.91, 3.54, 44.3], [-2.09, 5.3, 43.42], [-3.57, 4.37, 42.52], [-0.9, 4.71, 41.97], [-0.75, 2.97, 41.07], [-3.27, 5.89, 40.17], [-1.94, 3.56, 39.63], [-2.09, 5.3, 38.73], [-3.57, 4.37, 37.82], [-0.9, 4.71, 37.28], [-0.75, 2.97, 36.38], [-3.24, 5.87, 35.54], [-1.93, 3.55, 34.92], [-2.11, 5.31, 34.08], [-3.62, 4.45, 33.16], [-1.03, 4.79, 32.53], [-0.82, 3.01, 31.77], [-3.26, 6.03, 30.6], [-6.14, 5.66, 49.14], [-6.04, 7.28, 48.16], [0.32, 2.43, 47.34], [-4.97, 6.74, 46.63], [-4.76, 4.97, 45.78], [0.76, 3.88, 44.91], [-5.91, 5.54, 44.3], [-6.09, 7.3, 43.42], [0.43, 2.37, 42.52], [-4.9, 6.71, 41.97], [-4.75, 4.97, 41.07], [0.73, 3.89, 40.17], [-5.94, 5.56, 39.63], [-6.09, 7.3, 38.73], [0.43, 2.37, 37.82], [-4.9, 6.71, 37.28], [-4.75, 4.97, 36.38], [0.75, 3.88, 35.46], [-5.89, 5.55, 34.86], [-6.07, 7.3, 33.95], [0.41, 2.36, 33.1], [-4.93, 6.76, 32.41], [-4.7, 4.97, 31.52], [0.46, 3.94, 30.73]], "largest_force_eV_per_A": 0.056}, "notes_on_the_results": {"warnings": ["The joined cell has rearranged, moving an atom of Ge in Ge by 1.2 Å, and another search could end elsewhere.", "Alone, the slab of Ge has rearranged, moving an atom of Ge by 1.2 Å. Its bare levels are that slab's, and the work is measured against it."]}, "run_times": ["structure search with the learned potential PET-MAD and D3 (234 atoms): 468 s on 16 vCPUs (AMD EPYC).", "r²SCAN+rVV10 potentials and edges of a bulk crystal in our DFT code, 2 runs (2 to 6 atoms): 3 s each on 16 vCPUs (AMD EPYC).", "HSE06 band edges of a bulk crystal in our DFT code, 2 runs (2 to 6 atoms): 4 to 5 s each on 16 vCPUs (AMD EPYC, Intel Xeon).", "r²SCAN+rVV10 relaxation of a slab in our DFT code, 3 runs (90 to 234 atoms): 98 to 1,156 s each on 16 vCPUs (AMD EPYC).", "r²SCAN+rVV10 single point of a slab in our DFT code (234 atoms): 243 s on 60 vCPUs (AMD EPYC).", "r²SCAN+rVV10 single point of a slab in our DFT code, 2 runs (90 to 144 atoms): 190 to 208 s each on 16 vCPUs (AMD EPYC, Intel Xeon)."]}